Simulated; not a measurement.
{"formula": "Ba2Au7Ge", "space_group": "P-4m2", "property": "Bader charges", "method": {"name": "r²SCAN, with Bader's analysis of the density", "program": "our DFT code", "known_error": "In our tests on over 100 crystals, our DFT code's and VASP's mean charges of an element differed by 0.01 e in the median, and by about 0.3 e at most, in perchlorates, where our DFT code's match a calculation with all the electrons."}, "notes": ["Sites are numbered by element in the order of the structure's list, and are given only where an element's atoms differ by 0.05 e or more.", "A Bader charge is not an oxidation state: in a salt it's usually smaller, and in an alloy it also counts how the atoms share the space.", "Our own script averages the atoms' charges, and gives any maximum of the density on a bond between two like atoms of a non-metal or metalloid to those atoms.", "Electrons between the atoms, as in an electride, count as an atom's unless the density has a maximum there.", "The values leave out spin–orbit coupling."], "caution": "The crystal's structure or ground state is in some doubt; see the notes after the results.", "values": {"mean_charges_e": {"Ba": 1.42, "Au": -0.43, "Ge": 0.14}, "charges_of_unlike_sites_e": {"Au1": -0.39, "Au2": -0.38, "Au3": -0.33, "Au4": -0.54, "Au5": -0.41}, "mean_basin_volumes_Å3": {"Ba": 26.2, "Au": 24.5, "Ge": 20.6}}, "structure": {"cell": {"a": 4.841, "c": 10.424}, "sites": [["Ba", "2g", 0, 0.5, 0.243], ["Au", "1a", 0, 0, 0], ["Au", "1b", 0.5, 0.5, 0], ["Au", "1c", 0.5, 0.5, 0.5], ["Au", "2g", 0, 0.5, 0.6061], ["Au", "2g", 0, 0.5, 0.8664], ["Ge", "1d", 0, 0, 0.5]], "relaxed_in": "r²SCAN", "starting_structure": "a guess, made by putting other elements into a known structure and scaling its cell"}, "ground_state": {"method": "r²SCAN", "program": "our DFT code", "energy_above_hull_meV_per_atom": 69, "magnetic_order": "none"}, "notes_on_the_results": {"notes": ["The remaining notes are on the crystal's structure and ground state.", "The crystal's relaxation moved far from the starting structure."]}, "run_times": {"this_property": ["Our DFT code, r²SCAN single point with Bader charges (10 atoms, 384 k-points): 38 s on 4 vCPUs (AMD EPYC)."]}}